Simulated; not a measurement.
{"material": "I4/mcm Zr₂Ni(211) on Fm-3m Mg₂Sn(110)", "family": "metals on semiconductors and insulators", "design": {"substrate": "Mg2Sn", "film": "Zr2Ni", "fit": 1}, "method": "One abrupt interface between two stoichiometric slabs in vacuum, at 0 K, with the film strained to the substrate. Each crystal was relaxed beforehand in r²SCAN+rVV10 in VASP. The learned potential PET-MAD ranked its faces and endings, and with D3 chose the arrangement, and but for a ferromagnet set the film's thinning and inner displacements and each slab's far face, which DFT holds as they are. r²SCAN+rVV10 in our DFT code (PAW, 480 eV, dipole correction) relaxed up to 6 Å on each side of the interface, and the same atoms of each slab alone, for up to three pairs of endings. The values are those of the pair with the highest work of separation less what its two cuts cost in the potential. Band edges are those of the unstrained bulk crystals in HSE06, plus any spin–orbit shift from r²SCAN in VASP, lined up by the atoms' potentials in each slab's middle, and followed to the interface along any field there.", "check_against_measurements": {"summary": "The barriers were compared with published measurements on 249 pairs, whatever face was measured and with a pair's two barriers related by its measured gap, and were 0.45 eV off for electrons and 0.53 for holes (root mean square), with the largest misses on wide gaps. Their differences between two substrates under one metal beat predicting none, though for electrons only narrowly without the gaps of over 5 eV, but those between two metals on one substrate didn't: they were 0.44 eV off against 0.38, though 70% of those measured at 0.2 eV or more had the right sign. The works were compared with those of 62 pairs, mostly from liquid drops on ceramics or glass and then raised by 28% (the median by which the solid metals' calculated surface energies exceed their liquids' measured surface tensions), and were 0.76 J/m² too high on average, most of all on nitrides, SiC and diamond, and their differences were worse than predicting none (1.04 against 0.54 J/m²). The dipole is unchecked. Where two metals' barriers were calculated to differ by 0.65 eV or more, the measured difference was typically a third of that, so a ranking of metals is the calculation's, and may not hold in real contacts. The 25 electron barriers that were calculated at 0.6 eV or less, with 1.5 eV or more for holes, were 0.5 eV too low on average. About a fifth of the library was added after this comparison: most of its magnets, ordered alloys and semimetals, every crystal of over 24 atoms, and those with Pr, Nd or a noble gas. Eleven electron barriers with those metals, seven of them Cr's, were then 0.77 eV off, or 0.43 without Cr on BN, which was 2.2 eV too low. Three more were stopped unfinished.", "properties": {"electron barrier": {"bar": "missed, with an error in a change of substrate of 0.63 eV, against a bar of 0.40 and 1.31 for predicting no change", "least_change_taken_as_resolved": "0.65 eV"}, "hole barrier": {"bar": "missed, with an error in a change of substrate of 0.80 eV, against a bar of 0.40 and 1.71 for predicting no change", "least_change_taken_as_resolved": "0.8 eV"}}, "failed": {"a barrier's change between two metals on one substrate": "an error of 0.44 eV, against a bar of 0.40 and 0.38 for predicting no change", "work of separation": "an error in a change of 1.04 J/m², against a bar of 0.45 and 0.54 for predicting no change"}}, "known_limit": "Against measurements of liquid metals on crystals with a gap, this method's works of separation did worse than predicting no change. They are those of ideal, clean faces, and can be many times the measured ones, above all on diamond, SiC and nitrides. Where a line on other endings gives only their values, their warnings weren't printed. Such an ending may have a field, charge in its bands, next to no gap or rearranged atoms, as about half of those in a test of junctions did. Our DFT code often warns that a k-mesh, which is shifted off Γ, lacks the crystal's symmetry. For 107 bulk crystals with that warning, the HSE06 gaps were within 0.1 eV of VASP's. Its effect on the slabs is untested.", "warnings": ["Nothing tests whether the two crystals would react, or whether this interface could be grown. Other faces, endings or oxygen contents can give very different values."], "caution": "Some of these results are doubtful; see the notes after them.", "substrate": {"formula": "Mg2Sn", "space_group": "Fm-3m", "lattice_lengths_A": [6.737, 6.737, 6.737], "face": "(110)", "cells_in_the_ending": 1, "outer_planes_before_relaxing": "Mg₂Sn, Mg₂Sn at 2.4 Å", "hse06_gap_eV": 0.04, "spin_orbit_coupling_included": true, "bare_ionisation_energy_eV": 3.89, "bare_electron_affinity_eV": 3.85}, "film": {"formula": "Zr2Ni", "space_group": "I4/mcm", "lattice_lengths_A": [6.451, 6.451, 5.235], "face": "(211)", "cells_in_the_ending": 1, "outer_planes_before_relaxing": "ZrNi, Zr₂ at 0.6 Å, ZrNi at 1.2 Å, ZrNi at 2.6 Å", "bare_work_function_eV": 4.0}, "fit": "3 cells of Zr₂Ni(211) on 4 of Mg₂Sn(110), with [01-1] along [1-1-2], in 128.4 Å² and 210 atoms; the film is strained by +0.4% and −1.1% in the plane and +0.4% along its normal", "values": {"electron_barrier_eV": 0.15, "hole_barrier_eV": -0.11, "work_of_separation_J_per_m2": 2.19, "shortest_distance_across_A": 2.54, "interface_dipole_eV": -0.0}, "standard_errors": {"work_of_separation_J_per_m2": 0.05, "electron_barrier_eV": 0.2, "hole_barrier_eV": 0.2, "interface_dipole_eV": 0.05, "shortest_distance_across_A": 0.01}, "definitions": {"electron_barrier_eV": "The substrate's conduction edge less the Fermi level.", "hole_barrier_eV": "The Fermi level less the substrate's valence edge.", "work_of_separation_J_per_m2": "The energy to part the interface into two relaxed slabs, with the film still strained.", "shortest_distance_across_A": "The shortest distance between an atom of the substrate and one of the film.", "interface_dipole_eV": "How far joining raises the film's levels against the substrate's, from where a common vacuum level puts them.", "standard_errors": "Rough allowances for tied endings, a field in a slab or charge in r²SCAN's bands. They aren't statistical, and leave out the method's own error."}, "search": ["the learned potential PET-MAD, with D3's dispersion, relaxed 30 placings of 3 pairs of endings, and has a work of separation of 2.24 J/m² for this one", "Mg₂Sn ends, before relaxing and in one cell of its face, in Mg₂Sn, Mg₂Sn at 2.4 Å", "Zr₂Ni ends, before relaxing and in one cell of its face, in ZrNi, Zr₂ at 0.6 Å, ZrNi at 1.2 Å, ZrNi at 2.6 Å"], "other_endings": ["in the same DFT with Zr₂Ni ending in Ni, ZrNi at 1.4 Å, Zr₂ at 1.9 Å, ZrNi at 2.4 Å, which ranks 0.07 J/m² behind: electron barrier 0.14 eV, hole barrier −0.10 eV, dipole +0.10 eV and work of separation 2.29 J/m²", "in the same DFT with Zr₂Ni ending in Zr, Zr₂ at 0.4 Å, ZrNi at 0.9 Å, ZrNi at 2.4 Å, which ranks 0.37 J/m² behind: electron barrier 0.14 eV, hole barrier −0.10 eV, dipole −0.30 eV and work of separation 1.99 J/m²", "another pair of endings ties with the first, in this ranking or in the potential's alone, so its values could have come first"], "bonding": "shortest distance across 2.54 Å (Ni–Mg, the film's atom first); contacts within 1.17 times their covalent radii and 0.7 Å of both atoms' shortest: Ni–Mg 7.0 per nm² at 2.54–2.90 Å, Ni–Sn 1.6 per nm² at 2.60–2.70 Å, Zr–Sn 7.0 per nm² at 2.87–3.47 Å, Zr–Mg 13.2 per nm² at 3.00–3.45 Å", "structure": {"cell_A": [[4.764, 6.737, 0.0], [-14.292, 6.737, 0.0], [0.0, 0.0, 48.0]], "symbols": "Mg Mg Sn Mg Mg Sn Mg Mg Sn Mg Mg Sn Mg Mg Sn Mg Mg Sn Mg Mg Sn Mg Mg Sn Mg Mg Sn Mg Mg Sn Mg Mg Sn Mg Mg Sn Mg Mg Sn Mg Mg Sn Mg Mg Sn Mg Mg Sn Mg Mg Sn Mg Mg Sn Mg Mg Sn Mg Mg Sn Mg Mg Sn Mg Mg Sn Mg Mg Sn Mg Mg Sn Mg Mg Sn Mg Mg Sn Mg Mg Sn Mg Mg Sn Mg Mg Sn Mg Mg Sn Mg Mg Sn Mg Mg Sn Mg Mg Sn Mg Mg Sn Mg Mg Sn Mg Mg Sn Mg Mg Sn Mg Mg Sn Mg Mg Sn Mg Mg Sn Ni Zr Zr Zr Zr Ni Ni Zr Zr Zr Zr Ni Ni Zr Zr Zr Zr Ni Ni Zr Zr Zr Zr Ni Ni Zr Zr Zr Zr Ni Ni Zr Zr Zr Zr Ni Ni Zr Zr Zr Zr Ni Ni Zr Zr Zr Zr Ni Ni Zr Zr Zr Zr Ni Ni Zr Zr Zr Zr Ni Ni Zr Zr Zr Zr Ni Ni Zr Zr Zr Zr Ni Ni Zr Zr Zr Zr Ni Ni Zr Zr Zr Zr Ni Ni Zr Zr Zr Zr Ni", "substrate_atoms": 120, "positions_from_the_learned_potential_A": [[-9.53, 11.65, 6.9], [-9.53, 8.56, 6.9], [-7.14, 10.11, 6.62], [-7.15, 8.47, 9.08], [-7.14, 11.74, 9.08], [-9.53, 6.74, 9.11], [-9.53, 11.79, 11.51], [-9.53, 8.42, 11.51], [-7.15, 10.11, 11.51], [-7.15, 8.42, 13.89], [-7.15, 11.79, 13.89], [-9.53, 6.74, 13.89], [-9.53, 11.79, 16.27], [-9.53, 8.42, 16.27], [-7.15, 10.11, 16.27], [-7.15, 8.42, 18.65], [-7.15, 11.79, 18.65], [-9.53, 6.74, 18.65], [-9.53, 11.79, 21.04], [-9.53, 8.42, 21.04], [-7.15, 10.11, 21.04], [-7.15, 8.42, 23.42], [-7.15, 11.79, 23.42], [-9.53, 6.74, 23.42], [-9.5, 11.72, 25.71], [-9.43, 8.43, 25.97], [-7.09, 10.26, 25.71], [-6.95, 9.36, 28.3], [-11.28, 5.76, 28.62], [-8.5, 6.78, 28.22], [-9.53, 4.91, 6.9], [-4.76, 8.56, 6.9], [-7.14, 3.37, 6.62], [-2.38, 8.47, 9.08], [-7.14, 5.0, 9.08], [-4.77, 6.74, 9.11], [-9.53, 5.05, 11.51], [-4.76, 8.42, 11.51], [-7.15, 3.37, 11.51], [-2.38, 8.42, 13.89], [-7.15, 5.05, 13.89], [-4.76, 6.74, 13.89], [-9.53, 5.05, 16.27], [-4.76, 8.42, 16.27], [-2.38, 10.11, 16.27], [-2.38, 8.42, 18.65], [-7.15, 5.05, 18.65], [-4.76, 6.74, 18.65], [-9.53, 5.05, 21.04], [-4.76, 8.42, 21.04], [-2.38, 10.11, 21.04], [-2.38, 8.42, 23.42], [-7.15, 5.05, 23.42], [-4.76, 6.74, 23.42], [-9.36, 5.11, 25.9], [-4.87, 8.51, 25.67], [-2.36, 10.04, 25.75], [-2.63, 8.04, 27.81], [-6.62, 4.1, 28.52], [-5.23, 6.88, 28.03], [0.0, 4.91, 6.9], [0.0, 1.83, 6.9], [-11.91, 10.11, 6.62], [-11.91, 8.47, 9.08], [2.38, 5.0, 9.08], [4.76, 6.74, 9.11], [-0.0, 5.05, 11.51], [0.0, 1.68, 11.51], [2.38, 3.37, 11.51], [-11.91, 8.42, 13.89], [2.38, 5.05, 13.89], [-0.0, 0.0, 13.89], [0.0, 5.05, 16.27], [0.0, 1.68, 16.27], [2.38, 3.37, 16.27], [-11.91, 8.42, 18.65], [2.38, 5.05, 18.65], [-0.0, 0.0, 18.65], [-0.0, 5.05, 21.04], [0.0, 1.68, 21.04], [2.38, 3.37, 21.04], [-11.91, 8.42, 23.42], [2.38, 5.05, 23.42], [-0.0, 0.0, 23.42], [-0.1, 4.99, 25.84], [-0.0, 1.64, 25.79], [2.37, 3.39, 25.76], [-12.22, 8.87, 28.25], [2.33, 5.08, 28.24], [-9.29, 13.25, 28.03], [-4.76, 4.91, 6.9], [0.0, 8.56, 6.9], [-2.38, 3.37, 6.62], [-2.38, 1.73, 9.08], [-2.38, 5.0, 9.08], [-0.0, 6.74, 9.11], [-4.76, 5.05, 11.51], [0.0, 8.42, 11.51], [-2.38, 3.37, 11.51], [-2.38, 1.68, 13.89], [-2.38, 5.05, 13.89], [0.0, 6.74, 13.89], [-4.76, 5.05, 16.27], [0.0, 8.42, 16.27], [-2.38, 3.37, 16.27], [-2.38, 1.68, 18.65], [-2.38, 5.05, 18.65], [0.0, 6.74, 18.65], [-4.76, 5.05, 21.04], [0.0, 8.42, 21.04], [-2.38, 3.37, 21.04], [-2.38, 1.68, 23.42], [-2.38, 5.05, 23.42], [0.0, 6.74, 23.42], [-4.82, 5.04, 25.75], [0.01, 8.32, 25.9], [-2.44, 3.27, 25.83], [-2.05, 1.58, 28.53], [-2.89, 4.75, 28.26], [-0.33, 6.53, 28.32], [-4.55, 10.34, 41.38], [-5.27, 5.96, 41.18], [-6.69, 8.83, 40.85], [-1.95, 9.68, 40.86], [-8.13, 5.9, 40.44], [-4.08, 8.07, 40.36], [-8.54, 8.15, 39.02], [-4.55, 10.41, 38.82], [-6.02, 4.4, 38.43], [-5.97, 7.41, 38.34], [-2.66, 8.18, 37.97], [-8.2, 5.93, 37.72], [-7.82, 3.7, 36.46], [-8.58, 8.19, 36.24], [-5.26, 8.92, 35.84], [-10.02, 5.21, 35.8], [-6.7, 5.95, 35.41], [-2.69, 8.21, 35.17], [-7.1, 8.19, 33.88], [-3.08, 10.44, 33.66], [-9.33, 6.72, 33.31], [-4.47, 7.49, 33.21], [-5.99, 10.41, 32.93], [-6.81, 5.94, 32.64], [-6.52, 3.72, 31.25], [-7.16, 8.15, 31.11], [-3.94, 8.87, 30.54], [-8.76, 5.2, 30.74], [-5.19, 5.78, 30.66], [-6.19, 10.53, 30.39], [-9.31, 12.59, 41.38], [-10.04, 8.2, 41.18], [2.84, 4.34, 40.85], [-6.71, 11.92, 40.86], [-12.89, 8.15, 40.44], [-8.85, 10.31, 40.36], [0.99, 3.66, 39.02], [-9.32, 12.65, 38.82], [-10.79, 6.64, 38.43], [-10.74, 9.66, 38.34], [-7.42, 10.42, 37.97], [-12.96, 8.18, 37.72], [-12.59, 5.95, 36.46], [0.94, 3.7, 36.24], [-10.03, 11.17, 35.84], [-0.49, 0.72, 35.8], [-11.46, 8.19, 35.41], [-7.48, 10.44, 35.18], [2.44, 3.73, 33.93], [-12.63, 5.98, 33.67], [0.17, 2.27, 33.3], [-9.27, 9.75, 33.17], [3.58, 5.98, 32.86], [-11.54, 8.25, 32.66], [-11.29, 6.01, 31.39], [2.42, 3.75, 31.17], [-8.75, 11.23, 30.51], [-13.33, 7.62, 30.71], [-10.07, 8.14, 30.46], [3.56, 6.21, 30.16], [0.22, 8.1, 41.38], [-0.51, 3.71, 41.18], [-1.93, 6.59, 40.85], [2.82, 7.43, 40.86], [-3.36, 3.65, 40.44], [0.68, 5.82, 40.36], [-3.77, 5.91, 39.02], [0.21, 8.16, 38.82], [-1.26, 2.15, 38.43], [-1.21, 5.16, 38.34], [2.11, 5.93, 37.97], [-3.44, 3.69, 37.72], [-3.06, 1.45, 36.46], [-3.82, 5.95, 36.24], [-0.5, 6.68, 35.84], [-5.25, 2.97, 35.8], [-1.93, 3.7, 35.41], [2.08, 5.96, 35.2], [-2.3, 6.0, 33.88], [-3.07, 1.49, 33.7], [-4.5, 4.44, 33.37], [0.26, 5.27, 33.21], [-1.18, 8.24, 32.8], [-1.96, 3.83, 32.58], [-1.61, 1.65, 31.3], [-2.23, 6.1, 31.01], [1.11, 6.71, 30.83], [-3.77, 3.06, 30.78], [-0.4, 3.85, 30.31], [-1.22, 8.44, 30.02]], "relaxed_positions_A": [[-9.53, 11.65, 6.9], [-9.53, 8.56, 6.9], [-7.14, 10.11, 6.62], [-7.15, 8.47, 9.08], [-7.14, 11.74, 9.08], [-9.53, 6.74, 9.11], [-9.53, 11.79, 11.51], [-9.53, 8.42, 11.51], [-7.15, 10.11, 11.51], [-7.15, 8.42, 13.89], [-7.15, 11.79, 13.89], [-9.53, 6.74, 13.89], [-9.53, 11.79, 16.27], [-9.53, 8.42, 16.27], [-7.15, 10.11, 16.27], [-7.15, 8.42, 18.65], [-7.15, 11.79, 18.65], [-9.53, 6.74, 18.65], [-9.53, 11.79, 21.04], [-9.53, 8.42, 21.04], [-7.15, 10.11, 21.04], [-7.15, 8.42, 23.42], [-7.15, 11.79, 23.42], [-9.53, 6.74, 23.42], [-9.5, 11.74, 25.71], [-9.4, 8.43, 25.97], [-7.07, 10.28, 25.74], [-7.05, 9.34, 28.34], [-11.27, 5.72, 28.68], [-8.48, 6.73, 28.3], [-9.53, 4.91, 6.9], [-4.76, 8.56, 6.9], [-7.14, 3.37, 6.62], [-2.38, 8.47, 9.08], [-7.14, 5.0, 9.08], [-4.77, 6.74, 9.11], [-9.53, 5.05, 11.51], [-4.76, 8.42, 11.51], [-7.15, 3.37, 11.51], [-2.38, 8.42, 13.89], [-7.15, 5.05, 13.89], [-4.76, 6.74, 13.89], [-9.53, 5.05, 16.27], [-4.76, 8.42, 16.27], [-2.38, 10.11, 16.27], [-2.38, 8.42, 18.65], [-7.15, 5.05, 18.65], [-4.76, 6.74, 18.65], [-9.53, 5.05, 21.04], [-4.76, 8.42, 21.04], [-2.38, 10.11, 21.04], [-2.38, 8.42, 23.42], [-7.15, 5.05, 23.42], [-4.76, 6.74, 23.42], [-9.36, 5.11, 25.89], [-4.86, 8.51, 25.69], [-2.35, 10.05, 25.76], [-2.59, 8.05, 27.8], [-6.67, 4.11, 28.54], [-5.18, 6.95, 28.14], [0.0, 4.91, 6.9], [0.0, 1.83, 6.9], [-11.91, 10.11, 6.62], [-11.91, 8.47, 9.08], [2.38, 5.0, 9.08], [4.76, 6.74, 9.11], [0.0, 5.05, 11.51], [0.0, 1.68, 11.51], [2.38, 3.37, 11.51], [-11.91, 8.42, 13.89], [2.38, 5.05, 13.89], [0.0, 0.0, 13.89], [0.0, 5.05, 16.27], [0.0, 1.68, 16.27], [2.38, 3.37, 16.27], [-11.91, 8.42, 18.65], [2.38, 5.05, 18.65], [0.0, 0.0, 18.65], [0.0, 5.05, 21.04], [0.0, 1.68, 21.04], [2.38, 3.37, 21.04], [-11.91, 8.42, 23.42], [2.38, 5.05, 23.42], [0.0, 0.0, 23.42], [-0.09, 5.01, 25.82], [0.02, 1.63, 25.8], [2.39, 3.39, 25.78], [-12.14, 8.82, 28.26], [2.3, 5.06, 28.23], [-9.27, 13.25, 28.05], [-4.76, 4.91, 6.9], [0.0, 8.56, 6.9], [-2.38, 3.37, 6.62], [-2.38, 1.73, 9.08], [-2.38, 5.0, 9.08], [-0.0, 6.74, 9.11], [-4.76, 5.05, 11.51], [0.0, 8.42, 11.51], [-2.38, 3.37, 11.51], [-2.38, 1.68, 13.89], [-2.38, 5.05, 13.89], [0.0, 6.74, 13.89], [-4.76, 5.05, 16.27], [0.0, 8.42, 16.27], [-2.38, 3.37, 16.27], [-2.38, 1.68, 18.65], [-2.38, 5.05, 18.65], [0.0, 6.74, 18.65], [-4.76, 5.05, 21.04], [0.0, 8.42, 21.04], [-2.38, 3.37, 21.04], [-2.38, 1.68, 23.42], [-2.38, 5.05, 23.42], [0.0, 6.74, 23.42], [-4.8, 5.06, 25.77], [0.01, 8.31, 25.88], [-2.42, 3.26, 25.9], [-2.07, 1.57, 28.53], [-2.92, 4.77, 28.32], [-0.34, 6.52, 28.35], [-4.59, 10.36, 41.4], [-5.31, 5.98, 41.2], [-6.73, 8.85, 40.87], [-1.99, 9.7, 40.88], [-8.17, 5.92, 40.46], [-4.12, 8.09, 40.38], [-8.58, 8.17, 39.04], [-4.59, 10.43, 38.84], [-6.06, 4.42, 38.45], [-6.01, 7.43, 38.36], [-2.7, 8.2, 37.99], [-8.24, 5.95, 37.74], [-7.86, 3.72, 36.47], [-8.62, 8.21, 36.25], [-5.3, 8.94, 35.86], [-10.06, 5.23, 35.82], [-6.74, 5.97, 35.43], [-2.71, 8.21, 35.2], [-7.13, 8.18, 33.9], [-3.11, 10.42, 33.69], [-9.37, 6.7, 33.34], [-4.5, 7.47, 33.28], [-6.01, 10.42, 32.98], [-6.83, 5.91, 32.68], [-6.56, 3.69, 31.27], [-7.13, 8.08, 31.19], [-3.94, 8.82, 30.6], [-8.76, 5.15, 30.8], [-5.18, 5.73, 30.74], [-6.18, 10.5, 30.43], [-9.35, 12.61, 41.4], [-10.08, 8.22, 41.2], [2.8, 4.36, 40.87], [-6.75, 11.94, 40.88], [-12.93, 8.17, 40.46], [-8.89, 10.33, 40.38], [0.95, 3.68, 39.04], [-9.36, 12.67, 38.84], [-10.83, 6.66, 38.45], [-10.78, 9.68, 38.36], [-7.46, 10.44, 37.99], [-13.0, 8.2, 37.74], [-12.63, 5.97, 36.47], [0.9, 3.72, 36.25], [-10.07, 11.19, 35.86], [-0.53, 0.74, 35.82], [-11.5, 8.21, 35.43], [-7.5, 10.45, 35.21], [2.42, 3.74, 33.95], [-12.64, 5.99, 33.69], [0.14, 2.26, 33.31], [-9.29, 9.75, 33.24], [3.58, 6.01, 32.89], [-11.56, 8.24, 32.69], [-11.31, 6.04, 31.4], [2.43, 3.73, 31.2], [-8.73, 11.24, 30.61], [-13.36, 7.63, 30.72], [-10.04, 8.14, 30.52], [3.55, 6.14, 30.16], [0.18, 8.12, 41.4], [-0.55, 3.73, 41.2], [-1.97, 6.61, 40.87], [2.78, 7.45, 40.88], [-3.4, 3.67, 40.46], [0.64, 5.84, 40.38], [-3.81, 5.93, 39.04], [0.17, 8.18, 38.84], [-1.3, 2.17, 38.45], [-1.25, 5.18, 38.36], [2.07, 5.95, 37.99], [-3.47, 3.71, 37.74], [-3.1, 1.47, 36.47], [-3.86, 5.97, 36.25], [-0.54, 6.7, 35.86], [-5.29, 2.99, 35.82], [-1.97, 3.72, 35.43], [2.04, 5.97, 35.22], [-2.32, 6.0, 33.9], [-3.09, 1.5, 33.71], [-4.53, 4.41, 33.4], [0.24, 5.27, 33.27], [-1.2, 8.24, 32.85], [-1.98, 3.83, 32.58], [-1.62, 1.64, 31.27], [-2.23, 6.08, 31.05], [1.12, 6.68, 30.86], [-3.82, 2.99, 30.82], [-0.41, 3.86, 30.37], [-1.23, 8.44, 30.01]], "largest_force_eV_per_A": 0.025}, "notes_on_the_results": {"warnings": ["r²SCAN all but closes Mg₂Sn's gap, so its edges are less sure.", "The Fermi level has reached r²SCAN's own valence band, whose carriers hold it back, so the barriers are less sure. The edges are read just behind the relaxed atoms.", "A negative barrier's size isn't reliable, since the edges were corrected after the charge had settled, and the k-mesh misses the band's extremum. It means that there is little or no barrier, and that the other is about the gap."]}, "run_times": ["structure search with the learned potential PET-MAD and D3 (210 atoms): 282 s on 16 vCPUs (AMD EPYC).", "r²SCAN+rVV10 potentials and edges of a bulk crystal in our DFT code (3 atoms): 4 s on 16 vCPUs (AMD EPYC).", "HSE06 band edges of a bulk crystal in our DFT code (3 atoms): 6 s on 16 vCPUs (AMD EPYC).", "r²SCAN+rVV10 relaxation of a slab in our DFT code, 7 runs (90 to 210 atoms): 66 to 1,743 s each on 16 vCPUs (AMD EPYC, Intel Xeon).", "r²SCAN+rVV10 single point of a slab in our DFT code, 6 runs (90 to 210 atoms): 101 to 640 s each on 16 vCPUs (AMD EPYC, Intel Xeon).", "r²SCAN+rVV10 single point of a slab in our DFT code (210 atoms): 672 s on 60 vCPUs (AMD EPYC)."]}